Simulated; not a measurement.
{"formula": "K2Ag2TiS4", "space_group": "C222", "property": "effective masses", "method": {"name": "r²SCAN+rVV10 without spin–orbit coupling or phonons, as the bare bands' conductivity masses, averaged over each edge's carriers at 300 K", "program": "The DFT code and BoltzTraP2 26.3.1", "known_error": "In our tests against HSE06 with spin–orbit coupling, r²SCAN's mean masses were 8% off for the electrons of 12 semiconductors and 13% off for the holes of nine, which were mostly too light."}, "notes": ["A carrier's mass is the harmonic mean over directions.", "The distance to the next band is the least at one k-point, among the states within 0.1 eV of the edge.", "Values are capped at 50 mₑ. A heavier mass is only rough, and the interpolation's noise can make it far too light.", "Coordinates of k are in the reciprocal axes of the conventional cell.", "The remaining notes are on the crystal's structure and ground state.", "r²SCAN+rVV10 puts Cu's and Ag's filled d levels too high, so such a compound's gap is typically 0.6 to 1.1 eV too narrow, and can close."], "structure": {"cell": {"a": 5.891, "b": 12.832, "c": 5.855}, "sites": [["K", "4k", 0.25, 0.25, 0.2634], ["Ag", "2a", 0, 0, 0], ["Ag", "2c", 0.5, 0, 0.5], ["Ti", "2b", 0, 0.5, 0], ["S", "8l", 0.2182, 0.39, 0.7818]], "relaxed_in": "r²SCAN+rVV10", "starting_structure": "a guess, made by putting other elements into a structure that a learned potential had relaxed, and scaling its cell"}, "values": {"electron_mass_mₑ": 0.98, "electron_masses_by_direction_mₑ": {"along a": 0.82, "along b": 1.0, "along c": 1.1}, "electron_density_of_states_mass_mₑ": 0.95, "effective_density_of_conduction_states_at_300_K_per_cm3": 2.3e+19, "conduction_bottom_at": "zone-boundary point k = (0, 1, 0)", "distance_to_the_next_conduction_band_eV": 0.37, "hole_mass_mₑ": 0.83, "hole_masses_by_direction_mₑ": {"along a": 0.53, "along c": 0.59, "along b": "over 50"}, "hole_density_of_states_mass_mₑ": 2.3, "effective_density_of_valence_states_at_300_K_per_cm3": 9e+19, "valence_top_at": "zone-boundary point k = (0.5, 0.5, 0.5)", "distance_to_the_next_valence_band_eV": 0.37}, "ground_state": {"method": "r²SCAN+rVV10", "program": "dft", "energy_above_hull_meV_per_atom": 0, "magnetic_order": "none"}, "notes_on_the_results": {"notes": ["Holes, whose edge lies at the zone-boundary point k = (0.5, 0.5, 0.5): 0.53 mₑ along a, 0.59 along c and 97 along b, with a harmonic mean of 0.83. Their density-of-states mass, with all bands and valleys, is 2.34 mₑ. At the edge's own wavevector, the next band lies 0.57 eV lower. Among the states within 0.1 eV of the edge, that vertical distance falls to about 0.37 eV."]}, "run_times": {"this_property": ["r²SCAN+rVV10 single point with band energies, 2 runs (9 atoms, 48 k-points): 11 s (bands at 1 k-point) and 30 s (bands at 58 k-points) on 4 vCPUs (Intel Xeon).", "r²SCAN+rVV10 single point with band energies, 4 runs (9 atoms, 48 k-points): from 9 s (bands at 251 k-points) to 27 s (bands at 320 k-points) on 16 vCPUs, summing to 66 s.", "BoltzTraP2, band interpolation and Boltzmann transport (9 atoms, 4 bands, 519 irreducible k-points): 3 s on 4 vCPUs (AMD EPYC).", "Together these used 21 vCPU-minutes."]}}